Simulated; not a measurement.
{"formula": "Ti4Mn", "space_group": "I4/m", "property": "Bader charges", "method": {"name": "r²SCAN, with Bader's analysis of the density", "program": "our DFT code", "known_error": "In our tests on over 100 crystals, our DFT code's and VASP's mean charges of an element differed by 0.01 e in the median, and by about 0.3 e at most, in perchlorates, where our DFT code's match a calculation with all the electrons."}, "notes": ["A Bader charge is not an oxidation state: in a salt it's usually smaller, and in an alloy it also counts how the atoms share the space.", "Our own script averages the atoms' charges, and gives any maximum of the density on a bond between two like atoms of a non-metal or metalloid to those atoms.", "Electrons between the atoms, as in an electride, count as an atom's unless the density has a maximum there."], "values": {"mean_charges_e": {"Ti": 0.49, "Mn": -1.96}, "mean_basin_volumes_Å3": {"Ti": 14.4, "Mn": 20.2}}, "structure": {"cell": {"a": 7.183, "c": 3.023}, "sites": [["Ti", "8h", 0.2287, 0.4137, 0], ["Mn", "2a", 0, 0, 0]], "relaxed_in": "r²SCAN", "starting_structure": "a guess, made by putting other elements into another crystal's structure, and relaxing or resizing it with learned potentials"}, "ground_state": {"method": "r²SCAN", "program": "our DFT code", "energy_above_hull_meV_per_atom": 13, "magnetic_order": "none"}, "run_times": {"this_property": ["Our DFT code, r²SCAN single point with Bader charges (5 atoms, 1,296 k-points): 22 s on 4 vCPUs (AMD EPYC)."]}}